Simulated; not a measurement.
{"formula": "AcSbO4", "space_group": "P2_1/c", "property": "Bader charges", "method": {"name": "r²SCAN, with Bader's analysis of the density", "program": "our DFT code", "known_error": "In our tests on over 100 crystals, our DFT code's and VASP's mean charges of an element differed by 0.01 e in the median, and by about 0.3 e at most, in perchlorates, where our DFT code's match a calculation with all the electrons."}, "notes": ["Sites are numbered by element in the order of the structure's list, and are given only where an element's atoms differ by 0.05 e or more.", "A Bader charge is not an oxidation state: in a salt it's usually smaller, and in an alloy it also counts how the atoms share the space.", "Our own script averages the atoms' charges, and gives any maximum of the density on a bond between two like atoms of a non-metal or metalloid to those atoms.", "The values leave out spin–orbit coupling.", "The remaining notes are on the crystal's structure and ground state.", "The gap in r²SCAN is typically 20 to 30% too narrow, by our tests."], "caution": "The crystal's structure or ground state is in some doubt; see the notes after the results.", "values": {"mean_charges_e": {"Ac": 2.38, "Sb": 3.03, "O": -1.35}, "charges_of_unlike_sites_e": {"O1": -1.38, "O2": -1.34, "O3": -1.33, "O4": -1.36}, "mean_basin_volumes_Å3": {"Ac": 22.5, "Sb": 9.1, "O": 15.5}}, "structure": {"cell": {"a": 5.59, "b": 5.104, "c": 13.896, "beta": 109.29}, "sites": [["Ac", "4e", 0.1526, 0.1872, 0.1615], ["Sb", "4e", 0.4152, 0.2485, 0.4317], ["O", "4e", 0.0849, 0.1343, 0.3396], ["O", "4e", 0.2644, 0.5619, 0.478], ["O", "4e", 0.3765, 0.0721, 0.5574], ["O", "4e", 0.4812, 0.1086, 0.8144]], "relaxed_in": "r²SCAN", "starting_structure": "a guess, made by putting other elements into another crystal's structure, and relaxing or resizing it with learned potentials"}, "ground_state": {"method": "r²SCAN", "program": "our DFT code", "energy_above_hull_meV_per_atom": 0, "magnetic_order": "none"}, "notes_on_the_results": {"notes": ["The remaining notes are on the crystal's structure and ground state.", "Learned potentials relaxed some other structures of this formula and put them higher, and DFT didn't calculate them, so one may still be lower."]}, "run_times": {"this_property": ["Our DFT code, r²SCAN single point with Bader charges (24 atoms, 100 k-points): 11 s on 16 vCPUs (AMD EPYC)."]}}